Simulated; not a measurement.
{"material": "P-6m2 MoP(0001) on P6₃/mmc BaNiO₃(10-10)", "family": "metals on semiconductors and insulators", "design": {"substrate": "BaNiO3", "film": "MoP", "fit": 1}, "method": "One abrupt interface between two stoichiometric slabs in vacuum, at 0 K, with the film strained to the substrate. Indices are on the axes of each space group's standard setting. Each crystal was relaxed beforehand in r²SCAN+rVV10 in VASP. The learned potential PET-MAD ranked its faces and endings, and with D3 chose the arrangement, and but for magnetic metals and some other magnets set the film's thinning and inner displacements and each slab's far face, which DFT holds as they are. r²SCAN+rVV10 in our DFT code (PAW, 480 eV, dipole correction) relaxed up to 6 Å on each side of the interface, and the same atoms of each slab alone, for up to three pairs of endings. The values are those of the pair with the highest work of separation less the cost of its two cuts, which is the potential's less what the bare slabs gain in DFT. Band edges are those of the unstrained bulk crystals in HSE06, plus any spin–orbit shift from r²SCAN in VASP, lined up by the atoms' potentials in each slab's middle, and followed to the interface along any field there.", "check_against_measurements": {"summary": "The barriers were compared with published measurements on 249 pairs, whatever face was measured and with a pair's two barriers related by its measured gap, and were 0.45 eV off for electrons and 0.53 for holes (root mean square), with the largest misses on wide gaps. Their differences between two substrates under one metal beat predicting none, though for electrons only narrowly without the gaps of over 5 eV, but those between two metals on one substrate didn't: they were 0.44 eV off against 0.38, though 70% of those measured at 0.2 eV or more had the right sign. The works were compared with those of 62 pairs, mostly from liquid drops on ceramics or glass and then raised by 28% (the median by which the solid metals' calculated surface energies exceed their liquids' measured surface tensions), and were 0.76 J/m² too high on average, most of all on nitrides, SiC and diamond, and their differences were worse than predicting none (1.04 against 0.54 J/m²). The dipole is unchecked. Where two metals' barriers were calculated to differ by 0.65 eV or more, the measured difference was typically a third of that, so a ranking of metals is the calculation's, and may not hold in real contacts. The 25 electron barriers that were calculated at 0.6 eV or less, with 1.5 eV or more for holes, were 0.5 eV too low on average. About a fifth of the library was added after this comparison: most of its magnets, ordered alloys and semimetals, every crystal of over 24 atoms, and those with Pr, Nd or a noble gas. Eleven electron barriers with those metals, seven of them Cr's, were then 0.77 eV off, or 0.43 without Cr on BN, which was 2.2 eV too low. Three more were stopped unfinished.", "properties": {"electron barrier": {"bar": "missed, with an error in a change of substrate of 0.63 eV, against a bar of 0.40 and 1.31 for predicting no change", "least_change_taken_as_resolved": "0.65 eV"}, "hole barrier": {"bar": "missed, with an error in a change of substrate of 0.80 eV, against a bar of 0.40 and 1.71 for predicting no change", "least_change_taken_as_resolved": "0.8 eV"}}, "failed": {"a barrier's change between two metals on one substrate": "an error of 0.44 eV, against a bar of 0.40 and 0.38 for predicting no change", "work of separation": "an error in a change of 1.04 J/m², against a bar of 0.45 and 0.54 for predicting no change"}}, "known_limit": "Against measurements of liquid metals on crystals with a gap, this method's works of separation did worse than predicting no change. They are those of ideal, clean faces, and can be many times the measured ones, above all on diamond, SiC and nitrides.", "warnings": ["Nothing tests how far the two crystals would react in time, or whether this interface could be grown. Other faces, endings or oxygen contents can give very different values."], "caution": "Some of these results are doubtful; see the notes after them.", "substrate": {"formula": "BaNiO3", "space_group": "P6_3/mmc", "lattice_lengths_A": [5.616, 5.616, 4.764], "face": "(10-10)", "cells_in_the_ending": 1, "outer_planes_before_relaxing": "BaO, O₂ at 0.9 Å, Ni₂ at 1.6 Å, O₂ at 2.3 Å", "on_the_relaxed_bare_face": "each element's outermost atom lies at a depth of 0.0 Å for O, 0.0 Å for Ba and 1.4 Å for Ni", "hse06_gap_eV": 3.2, "r2scan_rvv10_gap_without_spin_orbit_coupling_eV": 1.62, "spin_orbit_coupling_included": true, "bare_ionisation_energy_eV": 5.29, "bare_electron_affinity_eV": 2.1}, "film": {"formula": "MoP", "space_group": "P-6m2", "lattice_lengths_A": [3.229, 3.229, 3.18], "face": "(0001)", "cells_in_the_ending": 1, "outer_planes_before_relaxing": "Mo, P at 1.6 Å", "on_the_relaxed_bare_face": "each element's outermost atom lies at a depth of 0.0 Å for Mo and 1.4 Å for P", "note": "The lattice lengths are the unstrained crystal's, and the bare levels the strained film's.", "bare_work_function_eV": 4.24}, "fit": "6 cells of MoP(0001) on 2 of BaNiO₃(10-10), with [10-10] along [1-210], in 53.5 Å² and 148 atoms; the film is strained by +0.4% and −1.7% in the plane and +0.5% along its normal", "values": {"electron_barrier_eV": 0.43, "hole_barrier_eV": 2.77, "work_of_separation_J_per_m2": 2.19, "shortest_distance_across_A": 1.92, "interface_dipole_eV": 1.71}, "standard_errors": {"electron_barrier_eV": 0.2, "hole_barrier_eV": 0.2, "interface_dipole_eV": 0.2}, "definitions": {"electron_barrier_eV": "The substrate's conduction edge less the Fermi level.", "hole_barrier_eV": "The Fermi level less the substrate's valence edge.", "work_of_separation_J_per_m2": "The energy to part the interface into two relaxed slabs, with the film still strained.", "shortest_distance_across_A": "The shortest distance between an atom of the substrate and one of the film.", "interface_dipole_eV": "How far joining raises the film's levels against the substrate's, from where a common vacuum level puts them.", "standard_errors": "Rough allowances for tied endings, a field in a slab, charge in r²SCAN's bands or a semimetal's gap on the k-mesh. They aren't statistical, and leave out the method's own error."}, "search": ["the learned potential PET-MAD, with D3's dispersion, relaxed 32 placings of 2 pairs of endings, and has a work of separation of 2.35 J/m² for this one", "BaNiO₃ ends, before relaxing and in one cell of its face, in BaO, O₂ at 0.9 Å, Ni₂ at 1.6 Å, O₂ at 2.3 Å", "MoP ends, before relaxing and in one cell of its face, in Mo, P at 1.6 Å"], "other_endings": [], "bonding": "shortest distance across 1.92 Å (Mo–O, the film's atom first); contacts within 1.17 times their covalent radii and 0.7 Å of both atoms' shortest: Mo–O 18.7 per nm² at 1.92–2.27 Å", "structure": {"cell_A": [[0.0, 5.616, 0.0], [-9.527, 0.0, 0.0], [0.0, 0.0, 50.4]], "symbols": "Ba O O O Ni Ni O O O Ba Ba O O O Ni Ni O O O Ba Ba O O O Ni Ni O O O Ba Ba O O O Ni Ni O O O Ba Ba O O O Ni Ni O O O Ba Ba O O O Ni Ni O O O Ba Ba O O O Ni Ni O O O Ba Ba O O O Ni Ni O O O Ba Ba O O O Ni Ni O O O Ba Ba O O O Ni Ni O O O Ba P Mo P Mo P Mo P Mo P Mo P Mo P Mo P Mo P Mo P Mo P Mo P Mo P Mo P Mo P Mo P Mo P Mo P Mo P Mo P Mo P Mo P Mo P Mo P Mo", "substrate_atoms": 100, "positions_from_the_learned_potential_A": [[-1.19, 2.81, 7.4], [-1.19, 0.0, 7.39], [-3.57, 4.34, 8.12], [-3.57, 1.27, 8.12], [-2.39, 0.0, 8.81], [-4.75, 0.0, 8.81], [-1.19, 1.26, 9.54], [-1.19, 4.36, 9.54], [-3.57, 0.0, 10.27], [-3.58, 2.81, 10.51], [-1.19, 5.62, 12.11], [-1.19, 2.81, 12.29], [-3.57, 1.56, 13.01], [-3.57, 4.06, 13.01], [-2.38, 2.81, 13.73], [-4.76, 2.81, 13.73], [-1.19, 4.06, 14.45], [-1.19, 1.56, 14.45], [-3.57, 2.81, 15.17], [-3.57, 0.0, 15.35], [-1.19, 2.81, 16.97], [-1.19, 5.62, 17.15], [-3.57, 4.37, 17.87], [-3.57, 1.25, 17.87], [-2.38, 5.62, 18.59], [-4.76, 5.62, 18.59], [-1.19, 1.25, 19.32], [-1.19, 4.37, 19.32], [-3.57, 5.62, 20.04], [-3.57, 2.81, 20.22], [-1.19, 5.62, 21.84], [-1.19, 2.81, 22.02], [-3.57, 1.56, 22.74], [-3.57, 4.06, 22.74], [-2.38, 2.81, 23.46], [-4.76, 2.81, 23.46], [-1.19, 4.06, 24.18], [-1.19, 1.56, 24.18], [-3.57, 2.81, 24.9], [-3.55, 0.05, 25.13], [-1.18, 2.77, 26.53], [-1.46, 5.38, 27.23], [-4.01, 4.91, 27.79], [-3.35, 1.75, 27.54], [-2.72, 0.35, 28.55], [-5.19, 0.27, 28.74], [-2.14, 1.52, 30.04], [-1.84, 4.46, 29.69], [-4.44, 0.26, 30.63], [-4.16, 3.06, 29.4], [-5.96, 2.81, 7.4], [-5.95, 0.0, 7.39], [-8.33, 4.34, 8.12], [-8.33, 1.27, 8.12], [-7.15, 0.0, 8.81], [-9.52, 0.0, 8.81], [-5.95, 1.26, 9.54], [-5.95, 4.36, 9.54], [-8.33, 0.0, 10.27], [-8.34, 2.81, 10.51], [-5.95, 5.62, 12.11], [-5.95, 2.81, 12.29], [-8.34, 1.56, 13.01], [-8.34, 4.06, 13.01], [-7.15, 2.81, 13.73], [0.0, 2.81, 13.73], [-5.95, 4.06, 14.45], [-5.95, 1.56, 14.45], [-8.34, 2.81, 15.17], [-8.34, 0.0, 15.35], [-5.95, 2.81, 16.97], [-5.95, 5.62, 17.15], [-8.34, 4.37, 17.87], [-8.34, 1.25, 17.87], [-7.15, 5.62, 18.59], [0.0, 5.62, 18.59], [-5.95, 1.25, 19.32], [-5.95, 4.37, 19.32], [-8.34, 5.62, 20.04], [-8.34, 2.81, 20.22], [-5.95, 5.62, 21.84], [-5.95, 2.81, 22.02], [-8.34, 1.56, 22.74], [-8.34, 4.06, 22.74], [-7.15, 2.81, 23.46], [0.0, 2.81, 23.46], [-5.95, 4.06, 24.18], [-5.95, 1.56, 24.18], [-8.34, 2.81, 24.9], [-8.32, 5.57, 25.11], [-5.96, 2.84, 26.52], [-6.21, 0.26, 27.26], [-8.15, 3.83, 27.55], [-8.76, 0.69, 27.78], [-7.49, 5.24, 28.53], [-0.43, 5.32, 28.72], [-6.53, 1.2, 29.74], [-6.84, 4.11, 29.95], [-9.19, 5.19, 30.59], [-8.88, 2.5, 29.43], [-4.44, 0.38, 43.01], [-4.44, 4.13, 41.4], [-4.44, 0.38, 39.81], [-4.44, 4.13, 38.21], [-4.44, 0.37, 36.62], [-4.44, 4.1, 35.05], [-4.46, 0.44, 33.56], [-4.43, 4.36, 32.05], [-7.62, 0.38, 43.01], [-7.62, 4.13, 41.4], [-7.62, 0.38, 39.81], [-7.62, 4.13, 38.21], [-7.64, 0.37, 36.61], [-7.62, 4.11, 34.99], [-7.58, 0.42, 33.48], [-7.48, 4.4, 31.73], [-6.03, 3.19, 43.01], [-6.03, 1.32, 41.4], [-6.03, 3.19, 39.81], [-6.03, 1.33, 38.21], [-6.03, 3.22, 36.61], [-6.05, 1.37, 35.06], [-6.05, 3.13, 33.26], [-6.04, 1.13, 31.74], [-1.27, 0.38, 43.01], [-1.27, 4.13, 41.4], [-1.27, 0.38, 39.81], [-1.27, 4.13, 38.21], [-1.26, 0.37, 36.61], [-1.26, 4.1, 35.0], [-1.3, 0.36, 33.49], [-1.38, 4.41, 31.67], [-9.21, 3.19, 43.01], [-9.21, 1.32, 41.4], [-9.21, 3.19, 39.81], [-9.21, 1.33, 38.21], [-9.2, 3.19, 36.6], [-9.21, 1.35, 35.05], [-9.22, 3.21, 33.18], [-9.22, 1.04, 32.03], [-2.86, 3.19, 43.01], [-2.86, 1.32, 41.4], [-2.86, 3.19, 39.81], [-2.86, 1.33, 38.21], [-2.86, 3.21, 36.61], [-2.85, 1.36, 35.05], [-2.81, 3.15, 33.26], [-2.83, 1.11, 31.79]], "relaxed_positions_A": [[-1.19, 2.81, 7.4], [-1.19, 0.0, 7.39], [-3.57, 4.34, 8.12], [-3.57, 1.27, 8.12], [-2.39, 0.0, 8.81], [-4.75, 0.0, 8.81], [-1.19, 1.26, 9.54], [-1.19, 4.36, 9.54], [-3.57, 0.0, 10.27], [-3.58, 2.81, 10.51], [-1.19, 5.62, 12.11], [-1.19, 2.81, 12.29], [-3.57, 1.56, 13.01], [-3.57, 4.06, 13.01], [-2.38, 2.81, 13.73], [-4.76, 2.81, 13.73], [-1.19, 4.06, 14.45], [-1.19, 1.56, 14.45], [-3.57, 2.81, 15.17], [-3.57, 0.0, 15.35], [-1.19, 2.81, 16.97], [-1.19, 5.62, 17.15], [-3.57, 4.37, 17.87], [-3.57, 1.25, 17.87], [-2.38, 5.62, 18.59], [-4.76, 5.62, 18.59], [-1.19, 1.25, 19.32], [-1.19, 4.37, 19.32], [-3.57, 5.62, 20.04], [-3.57, 2.81, 20.22], [-1.19, 5.62, 21.84], [-1.19, 2.81, 22.02], [-3.57, 1.56, 22.74], [-3.57, 4.06, 22.74], [-2.38, 2.81, 23.46], [-4.76, 2.81, 23.46], [-1.19, 4.06, 24.18], [-1.19, 1.56, 24.18], [-3.57, 2.81, 24.9], [-3.58, 0.05, 25.19], [-1.26, 2.76, 26.58], [-1.52, 5.42, 27.15], [-4.07, 4.83, 27.76], [-3.47, 1.72, 27.52], [-2.83, 0.32, 28.52], [-5.26, 0.23, 28.67], [-2.09, 1.51, 29.9], [-1.84, 4.44, 29.61], [-4.4, 0.26, 30.55], [-4.18, 3.04, 29.45], [-5.96, 2.81, 7.4], [-5.95, 0.0, 7.39], [-8.33, 4.34, 8.12], [-8.33, 1.27, 8.12], [-7.15, 0.0, 8.81], [-9.52, 0.0, 8.81], [-5.95, 1.26, 9.54], [-5.95, 4.36, 9.54], [-8.33, 0.0, 10.27], [-8.34, 2.81, 10.51], [-5.95, 5.62, 12.11], [-5.95, 2.81, 12.29], [-8.34, 1.56, 13.01], [-8.34, 4.06, 13.01], [-7.15, 2.81, 13.73], [0.0, 2.81, 13.73], [-5.95, 4.06, 14.45], [-5.95, 1.56, 14.45], [-8.34, 2.81, 15.17], [-8.34, 0.0, 15.35], [-5.95, 2.81, 16.97], [-5.95, 5.62, 17.15], [-8.34, 4.37, 17.87], [-8.34, 1.25, 17.87], [-7.15, 5.62, 18.59], [0.0, 5.62, 18.59], [-5.95, 1.25, 19.32], [-5.95, 4.37, 19.32], [-8.34, 5.62, 20.04], [-8.34, 2.81, 20.22], [-5.95, 5.62, 21.84], [-5.95, 2.81, 22.02], [-8.34, 1.56, 22.74], [-8.34, 4.06, 22.74], [-7.15, 2.81, 23.46], [0.0, 2.81, 23.46], [-5.95, 4.06, 24.18], [-5.95, 1.56, 24.18], [-8.34, 2.81, 24.9], [-8.36, 5.57, 25.18], [-6.01, 2.85, 26.57], [-6.28, 0.22, 27.18], [-8.26, 3.85, 27.52], [-8.83, 0.76, 27.74], [-7.59, 5.26, 28.48], [-0.5, 5.35, 28.63], [-6.53, 1.23, 29.68], [-6.81, 4.12, 29.82], [-9.16, 5.18, 30.5], [-8.91, 2.53, 29.44], [-4.39, 0.39, 42.91], [-4.39, 4.15, 41.31], [-4.39, 0.4, 39.72], [-4.39, 4.15, 38.12], [-4.39, 0.38, 36.52], [-4.38, 4.12, 34.94], [-4.39, 0.5, 33.42], [-4.37, 4.38, 31.97], [-7.56, 0.39, 42.91], [-7.56, 4.15, 41.31], [-7.56, 0.4, 39.72], [-7.56, 4.15, 38.12], [-7.57, 0.38, 36.52], [-7.56, 4.11, 34.89], [-7.55, 0.4, 33.42], [-7.36, 4.38, 31.64], [-5.97, 3.2, 42.91], [-5.97, 1.34, 41.31], [-5.97, 3.2, 39.72], [-5.97, 1.34, 38.12], [-5.97, 3.22, 36.52], [-5.99, 1.38, 34.94], [-5.97, 3.12, 33.17], [-6.07, 1.1, 31.66], [-1.21, 0.39, 42.91], [-1.21, 4.15, 41.31], [-1.21, 0.4, 39.72], [-1.21, 4.15, 38.12], [-1.2, 0.38, 36.52], [-1.2, 4.1, 34.9], [-1.21, 0.37, 33.43], [-1.37, 4.43, 31.61], [-9.15, 3.2, 42.91], [-9.15, 1.34, 41.31], [-9.15, 3.2, 39.72], [-9.15, 1.34, 38.12], [-9.15, 3.21, 36.51], [-9.15, 1.36, 34.97], [-9.16, 3.23, 33.08], [-9.16, 1.04, 31.92], [-2.8, 3.2, 42.91], [-2.8, 1.34, 41.31], [-2.8, 3.2, 39.72], [-2.8, 1.34, 38.12], [-2.8, 3.22, 36.52], [-2.78, 1.37, 34.94], [-2.77, 3.14, 33.18], [-2.66, 1.13, 31.7]], "largest_force_eV_per_A": 0.054}, "notes_on_the_results": {"warnings": ["The Fermi level has reached r²SCAN's own conduction band, whose carriers hold it back, so the barriers are less sure. The edges are read just behind the relaxed atoms.", "The joined cell has rearranged, moving an atom of O in BaNiO₃ by 1.3 Å, and another search could end elsewhere.", "The crystals have begun to react or mix, and the values include that. These atoms have lost at least half of their shortest bonds to their own crystal, and are bonded to the other: 4 O of BaNiO₃ (from Ni to Mo)."]}, "run_times": ["structure search with the learned potential PET-MAD and D3 (148 atoms): 297 s on 16 vCPUs (Intel Xeon).", "r²SCAN+rVV10 potentials and edges of a bulk crystal in our DFT code (10 atoms): 5 s on 16 vCPUs (AMD EPYC).", "HSE06 band edges of a bulk crystal in our DFT code (10 atoms): 9 s on 16 vCPUs (AMD EPYC).", "r²SCAN+rVV10 relaxation of a slab in our DFT code, 3 runs (48 to 148 atoms): 54 to 647 s each on 16 vCPUs (Intel Xeon).", "r²SCAN+rVV10 single point of a slab in our DFT code, 3 runs (48 to 148 atoms): 111 to 490 s each on 16 vCPUs (Intel Xeon)."]}